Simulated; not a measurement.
{"material": "Pm-3m SrZrO₃(100) on P-4m2 CdZnTe₂(001) [zincblende (100)]", "family": "junctions of semiconductors and insulators", "design": {"substrate": "CdZnTe2", "film": "SrZrO3 Pm-3m", "fit": 1}, "method": "One abrupt interface between two stoichiometric slabs in vacuum, at 0 K, with the film strained to the substrate. Indices are on the axes of each space group's standard setting. Each crystal was relaxed beforehand in r²SCAN+rVV10 in VASP. The learned potential PET-MAD ranked its faces and endings, and with D3 chose the arrangement, and but for magnetic metals and some other magnets set the film's thinning and inner displacements and each slab's far face, which DFT holds as they are. r²SCAN+rVV10 in our DFT code (PAW, 480 eV, dipole correction) relaxed up to 6 Å on each side of the interface, and the same atoms of each slab alone, for up to three pairs of endings. The values are those of the pair with the highest work of separation less the cost of its two cuts, which is the potential's less what the bare slabs gain in DFT. Band edges are those of the unstrained bulk crystals in HSE06, plus any spin–orbit shift from r²SCAN in VASP, lined up by the atoms' potentials in each slab's middle, and followed to the interface along any field there.", "check_against_measurements": {"summary": "The valence offsets were compared with published measurements on 103 pairs, whatever face was measured, and the conduction offsets on 40, many of them derived from measured gaps. They were 0.91 and 0.93 eV off (root mean square). Half of the valence offsets were within 0.38 eV, but 19 missed by over 1 eV, and the worst by 3.9 eV. Sorted afterwards, those with a face that is said to be made neutral by a partly filled plane, or with a warning of a field, did no better than predicting no change, and those with a gap of over 6 eV were about 1.2 eV off. The work and the dipole are unchecked. About a fifth of the library was added after this comparison: most of its magnets, ordered alloys and semimetals, every crystal of over 24 atoms, and those with Pr, Nd or a noble gas.", "properties": {"valence offset": {"bar": "missed, with a mean error in a change of 0.92 eV, against a bar of 0.35 and 1.76 for predicting no change", "least_change_taken_as_resolved": "0.95 eV"}, "conduction offset": {"bar": "missed, with a mean error in a change of 0.70 eV, against a bar of 0.35 and 1.42 for predicting no change", "least_change_taken_as_resolved": "0.95 eV"}}}, "warnings": ["Under this face, CdZnTe₂'s ordered cell has planes with unlike shares of Cd and Zn, where a random alloy's are alike. So its bare levels and the values belong to this ordering and ending, and needn't be the alloy's.", "CdZnTe₂ is a small ordered cell, which stands for a crystal whose mixed atoms are usually disordered. Its gap and band edges may differ from a random one's by a few tenths of an eV.", "Nothing tests how far the two crystals would react in time, or whether this interface could be grown. Other faces, endings or oxygen contents can give very different values."], "caution": "Some of these results are doubtful; see the notes after them.", "substrate": {"formula": "CdZnTe2", "space_group": "P-4m2", "lattice_lengths_A": [4.431, 4.431, 6.381], "face": "(001)", "cells_in_the_ending": 2, "outer_planes_before_relaxing": "Zn, Te₂ at 1.5 Å", "on_the_relaxed_bare_face": "each element's outermost atom lies at a depth of 0.0 Å for Zn, 0.0 Å for Te and 1.8 Å for Cd", "hse06_gap_eV": 1.53, "r2scan_rvv10_gap_without_spin_orbit_coupling_eV": 1.36, "spin_orbit_coupling_included": true, "bare_ionisation_energy_eV": 5.2, "bare_electron_affinity_eV": 3.67}, "film": {"formula": "SrZrO3", "space_group": "Pm-3m", "lattice_lengths_A": [4.14, 4.14, 4.14], "face": "(100)", "cells_in_the_ending": 1, "outer_planes_before_relaxing": "ZrO₂, SrO at 2.1 Å", "on_the_relaxed_bare_face": "each element's outermost atom lies at a depth of 0.0 Å for O, 0.6 Å for Zr and 2.6 Å for Sr", "note": "The lattice lengths are the unstrained crystal's, and the bare levels the strained film's.", "hse06_gap_eV": 4.85, "r2scan_rvv10_gap_without_spin_orbit_coupling_eV": 3.9, "spin_orbit_coupling_included": true, "bare_ionisation_energy_eV": 6.1, "bare_electron_affinity_eV": 1.25}, "fit": "5 cells of SrZrO₃(100) on 4 of CdZnTe₂(001), with [02-1] along [010], in 78.5 Å² and 189 atoms; the film is strained by −4.3% and −4.3% in the plane and +2.4% along its normal", "values": {"valence_offset_eV": -2.39, "conduction_offset_eV": 0.93, "work_of_separation_J_per_m2": 0.87, "shortest_distance_across_A": 2.03, "interface_dipole_eV": -1.49, "alignment": "straddling (type I), with the lower conduction edge in CdZnTe₂ and the higher valence edge in CdZnTe₂"}, "standard_errors": {"work_of_separation_J_per_m2": 0.02, "valence_offset_eV": 0.25, "conduction_offset_eV": 0.25, "interface_dipole_eV": 0.35, "shortest_distance_across_A": 0.07}, "definitions": {"valence_offset_eV": "The film's valence edge less the substrate's.", "conduction_offset_eV": "The film's conduction edge less the substrate's.", "work_of_separation_J_per_m2": "The energy to part the interface into two relaxed slabs, with the film still strained.", "shortest_distance_across_A": "The shortest distance between an atom of the substrate and one of the film.", "interface_dipole_eV": "How far joining raises the film's levels against the substrate's, from where a common vacuum level puts them.", "standard_errors": "Rough allowances for tied endings, a field in a slab, charge in r²SCAN's bands or a semimetal's gap on the k-mesh. They aren't statistical, and leave out the method's own error."}, "search": ["the learned potential PET-MAD, with D3's dispersion, relaxed 32 placings of 2 pairs of endings, and has a work of separation of 0.88 J/m² for this one", "CdZnTe₂(001) is made neutral by a partly filled outer plane, and ends, before relaxing and in 2 cells of its face, in Zn, Te₂ at 1.5 Å", "SrZrO₃ ends, before relaxing and in one cell of its face, in ZrO₂, SrO at 2.1 Å", "CdZnTe₂'s indices are on its ordered cell's axes, and its (001) is the (100) face of its parent zincblende"], "other_endings": ["in the same DFT with SrZrO₃ ending in SrO, ZrO₂ at 2.1 Å, which ranks 0.02 J/m² behind: valence offset −1.88 eV, conduction offset +1.44 eV, dipole −2.19 eV and work of separation 0.83 J/m², with a bare ionisation energy of 4.89 eV for SrZrO₃ and O–Zn nearest across (its joined cell's furthest atom, of Zn, moved 1.20 Å; less sure, for a rearranged joined cell and a rearranged bare slab)", "another pair of endings ties with the first, in this ranking or in the potential's alone, so its values could have come first"], "bonding": "shortest distance across 2.03 Å (O–Zn, the film's atom first); contacts within 1.17 times their covalent radii and 0.7 Å of both atoms' shortest: O–Zn 5.1 per nm² at 2.03–2.14 Å, Zr–Te 6.4 per nm² at 3.12–3.56 Å", "structure": {"cell_A": [[0.0, 8.861, 0.0], [-8.861, 0.0, 0.0], [0.0, 0.0, 57.6]], "symbols": "Zn Te Te Cd Cd Te Te Zn Zn Te Te Cd Cd Te Te Zn Zn Te Te Cd Cd Te Te Zn Zn Te Te Cd Cd Te Te Zn Zn Te Te Cd Cd Te Te Zn Zn Te Te Cd Cd Te Te Zn Zn Te Te Cd Cd Te Te Zn Zn Te Te Cd Cd Te Te Zn Sr O Zr O O Sr O Zr O O Sr O Zr O O Sr O Zr O O Sr O Zr O O Sr O Zr O O Sr O Zr O O Sr O Zr O O Sr O Zr O O Sr O Zr O O Sr O Zr O O Sr O Zr O O Sr O Zr O O Sr O Zr O O Sr O Zr O O Sr O Zr O O Sr O Zr O O Sr O Zr O O Sr O Zr O O Sr O Zr O O Sr O Zr O O Sr O Zr O O Sr O Zr O O Sr O Zr O O Sr O Zr O O", "substrate_atoms": 64, "positions_from_the_learned_potential_A": [[-6.64, 2.22, 6.53], [-6.64, 4.67, 6.54], [-2.21, 4.21, 6.53], [-8.85, 8.86, 8.31], [-8.85, 4.43, 8.32], [-0.01, 6.64, 10.06], [-8.85, 2.21, 10.06], [-6.65, 2.22, 11.51], [-6.65, 6.65, 11.51], [-6.65, 4.43, 12.97], [-2.22, 4.43, 12.97], [0.0, 0.0, 14.7], [0.0, 4.43, 14.7], [0.0, 6.65, 16.43], [0.0, 2.22, 16.43], [-6.65, 2.22, 17.89], [-6.65, 6.65, 17.89], [-6.65, 4.43, 19.35], [-2.22, 4.43, 19.35], [0.0, 0.0, 21.08], [0.0, 4.43, 21.08], [0.0, 6.65, 22.81], [0.0, 2.22, 22.81], [-6.65, 2.22, 24.27], [-6.65, 6.65, 24.27], [-6.71, 4.44, 25.73], [-2.14, 4.42, 25.73], [-8.85, 8.86, 27.34], [-0.0, 4.4, 27.6], [-8.65, 6.73, 29.12], [-0.21, 2.08, 29.16], [-6.22, 6.27, 30.04], [-2.21, 6.65, 6.53], [-2.21, 0.24, 6.54], [-6.64, 8.64, 6.53], [-4.42, 4.43, 8.31], [-4.42, 8.86, 8.32], [-4.44, 2.21, 10.06], [-4.42, 6.64, 10.06], [-2.22, 6.65, 11.51], [-2.22, 2.22, 11.51], [-2.22, 0.0, 12.97], [-6.65, 0.0, 12.97], [-4.43, 4.43, 14.7], [-4.43, 0.0, 14.7], [-4.43, 2.22, 16.43], [-4.43, 6.65, 16.43], [-2.22, 6.65, 17.89], [-2.22, 2.22, 17.89], [-2.22, 0.0, 19.35], [-6.65, 0.0, 19.35], [-4.43, 4.43, 21.08], [-4.43, 0.0, 21.08], [-4.43, 2.22, 22.81], [-4.43, 6.65, 22.81], [-2.22, 6.65, 24.27], [-2.22, 2.22, 24.27], [-2.26, 0.0, 25.73], [-6.59, 8.85, 25.72], [-4.41, 4.45, 27.3], [-4.43, 8.85, 27.54], [-5.01, 2.34, 29.08], [-3.84, 6.55, 29.21], [-2.7, 2.18, 30.08], [-1.76, 7.71, 50.84], [-7.97, 6.81, 51.07], [-7.97, 6.82, 48.99], [-0.04, 8.57, 48.92], [-0.89, 5.93, 48.94], [-1.76, 7.71, 46.79], [-7.96, 6.82, 46.83], [-7.96, 6.82, 44.72], [-8.85, 8.59, 44.72], [-0.87, 5.93, 44.72], [-1.76, 7.71, 42.6], [-7.96, 6.82, 42.6], [-7.96, 6.82, 40.48], [-8.85, 8.59, 40.48], [-0.87, 5.93, 40.48], [-1.76, 7.71, 38.37], [-7.96, 6.82, 38.37], [-7.96, 6.82, 36.24], [-8.81, 8.57, 35.7], [-1.04, 6.21, 36.22], [-1.8, 7.72, 34.26], [-7.55, 6.55, 34.13], [-8.04, 6.76, 32.16], [-8.85, 8.59, 32.52], [-0.86, 5.79, 32.64], [-7.08, 0.62, 50.84], [-4.42, 8.58, 51.07], [-4.42, 8.59, 48.99], [-5.35, 1.48, 48.92], [-6.2, 7.7, 48.94], [-7.07, 0.62, 46.79], [-4.42, 8.59, 46.83], [-4.42, 8.59, 44.72], [-5.3, 1.5, 44.72], [-6.19, 7.71, 44.72], [-7.08, 0.62, 42.6], [-4.42, 8.59, 42.6], [-4.42, 8.59, 40.48], [-5.3, 1.5, 40.48], [-6.19, 7.71, 40.48], [-7.08, 0.62, 38.37], [-4.42, 8.59, 38.37], [-4.39, 8.65, 36.24], [-4.79, 1.8, 36.21], [-6.24, 7.87, 36.42], [-7.04, 0.61, 34.11], [-4.48, 8.78, 34.11], [-4.42, 8.57, 32.02], [-5.43, 1.48, 32.27], [-6.17, 7.59, 31.76], [-8.85, 4.17, 50.84], [-6.2, 3.26, 51.07], [-6.2, 3.27, 48.99], [-7.13, 5.02, 48.92], [-7.97, 2.38, 48.94], [-8.85, 4.16, 46.79], [-6.19, 3.27, 46.83], [-6.19, 3.28, 44.72], [-7.08, 5.05, 44.72], [-7.96, 2.39, 44.72], [-8.85, 4.16, 42.6], [-6.19, 3.28, 42.6], [-6.19, 3.28, 40.48], [-7.08, 5.05, 40.48], [-7.96, 2.39, 40.48], [-8.85, 4.16, 38.37], [-6.19, 3.28, 38.37], [-6.19, 3.3, 36.25], [-7.51, 4.84, 36.38], [-7.74, 1.99, 36.22], [-0.05, 4.16, 34.32], [-6.19, 3.5, 34.16], [-6.28, 3.29, 32.02], [-7.07, 5.05, 31.39], [-8.08, 2.54, 32.64], [-5.3, 5.94, 50.84], [-2.65, 5.03, 51.07], [-2.65, 5.04, 48.99], [-3.58, 6.79, 48.92], [-4.43, 4.15, 48.94], [-5.3, 5.93, 46.79], [-2.65, 5.04, 46.83], [-2.65, 5.05, 44.72], [-3.53, 6.82, 44.72], [-4.42, 4.16, 44.72], [-5.3, 5.93, 42.6], [-2.65, 5.05, 42.6], [-2.65, 5.05, 40.48], [-3.53, 6.82, 40.48], [-4.42, 4.16, 40.48], [-5.3, 5.93, 38.37], [-2.65, 5.05, 38.37], [-2.68, 5.05, 36.26], [-3.6, 6.84, 35.88], [-4.63, 4.56, 36.43], [-5.18, 5.91, 34.14], [-2.68, 4.67, 34.18], [-2.68, 5.08, 32.12], [-3.46, 6.89, 32.61], [-4.53, 4.27, 32.25], [-3.53, 2.4, 50.84], [-0.88, 1.49, 51.07], [-0.88, 1.5, 48.99], [-1.81, 3.25, 48.92], [-2.66, 0.61, 48.94], [-3.53, 2.39, 46.79], [-0.87, 1.5, 46.83], [-0.87, 1.5, 44.72], [-1.76, 3.28, 44.72], [-2.65, 0.62, 44.72], [-3.53, 2.39, 42.6], [-0.87, 1.5, 42.6], [-0.87, 1.5, 40.48], [-1.76, 3.28, 40.48], [-2.65, 0.62, 40.48], [-3.53, 2.39, 38.37], [-0.87, 1.5, 38.37], [-0.86, 1.46, 36.24], [-1.54, 3.36, 36.41], [-2.46, 0.32, 36.52], [-3.72, 2.42, 33.93], [-1.36, 1.63, 34.13], [-0.86, 1.51, 32.16], [-1.99, 3.23, 31.68], [-2.69, 0.67, 31.54]], "relaxed_positions_A": [[-6.64, 2.22, 6.53], [-6.64, 4.67, 6.54], [-2.21, 4.21, 6.53], [-8.85, 8.86, 8.31], [-8.85, 4.43, 8.32], [-0.01, 6.64, 10.06], [-8.85, 2.21, 10.06], [-6.65, 2.22, 11.51], [-6.65, 6.65, 11.51], [-6.65, 4.43, 12.97], [-2.22, 4.43, 12.97], [0.0, 0.0, 14.7], [0.0, 4.43, 14.7], [0.0, 6.65, 16.43], [0.0, 2.22, 16.43], [-6.65, 2.22, 17.89], [-6.65, 6.65, 17.89], [-6.65, 4.43, 19.35], [-2.22, 4.43, 19.35], [0.0, 0.0, 21.08], [0.0, 4.43, 21.08], [0.0, 6.65, 22.81], [0.0, 2.22, 22.81], [-6.65, 2.22, 24.27], [-6.65, 6.65, 24.27], [-6.72, 4.44, 25.73], [-2.14, 4.42, 25.72], [-8.86, 8.86, 27.35], [-0.0, 4.41, 27.59], [-8.68, 6.72, 29.13], [-0.19, 2.09, 29.16], [-6.22, 6.3, 30.03], [-2.21, 6.65, 6.53], [-2.21, 0.24, 6.54], [-6.64, 8.64, 6.53], [-4.42, 4.43, 8.31], [-4.42, 8.86, 8.32], [-4.44, 2.21, 10.06], [-4.42, 6.64, 10.06], [-2.22, 6.65, 11.51], [-2.22, 2.22, 11.51], [-2.22, 0.0, 12.97], [-6.65, 0.0, 12.97], [-4.43, 4.43, 14.7], [-4.43, 0.0, 14.7], [-4.43, 2.22, 16.43], [-4.43, 6.65, 16.43], [-2.22, 6.65, 17.89], [-2.22, 2.22, 17.89], [-2.22, 0.0, 19.35], [-6.65, 0.0, 19.35], [-4.43, 4.43, 21.08], [-4.43, 0.0, 21.08], [-4.43, 2.22, 22.81], [-4.43, 6.65, 22.81], [-2.22, 6.65, 24.27], [-2.22, 2.22, 24.27], [-2.26, 0.0, 25.73], [-6.6, 8.85, 25.72], [-4.42, 4.43, 27.3], [-4.44, 8.84, 27.53], [-5.01, 2.32, 29.08], [-3.85, 6.53, 29.17], [-2.69, 2.17, 30.08], [-1.76, 7.71, 50.86], [-7.97, 6.8, 51.09], [-7.97, 6.81, 49.01], [-0.04, 8.56, 48.94], [-0.88, 5.92, 48.96], [-1.75, 7.7, 46.81], [-7.96, 6.81, 46.85], [-7.96, 6.82, 44.74], [-8.85, 8.59, 44.74], [-0.87, 5.93, 44.74], [-1.76, 7.7, 42.63], [-7.96, 6.82, 42.63], [-7.96, 6.82, 40.51], [-8.85, 8.59, 40.51], [-0.87, 5.93, 40.51], [-1.76, 7.7, 38.39], [-7.96, 6.82, 38.39], [-7.95, 6.82, 36.26], [-8.81, 8.57, 35.7], [-1.04, 6.22, 36.27], [-1.81, 7.72, 34.27], [-7.54, 6.56, 34.15], [-8.03, 6.75, 32.18], [-8.85, 8.58, 32.52], [-0.85, 5.79, 32.65], [-7.07, 0.62, 50.86], [-4.42, 8.58, 51.09], [-4.42, 8.59, 49.01], [-5.35, 1.48, 48.94], [-6.2, 7.7, 48.96], [-7.07, 0.62, 46.81], [-4.42, 8.59, 46.85], [-4.42, 8.59, 44.74], [-5.3, 1.5, 44.74], [-6.19, 7.7, 44.74], [-7.07, 0.61, 42.63], [-4.42, 8.59, 42.63], [-4.42, 8.59, 40.51], [-5.3, 1.5, 40.51], [-6.19, 7.7, 40.51], [-7.07, 0.61, 38.39], [-4.42, 8.59, 38.39], [-4.39, 8.65, 36.26], [-4.8, 1.8, 36.21], [-6.24, 7.88, 36.46], [-7.03, 0.61, 34.13], [-4.48, 8.77, 34.11], [-4.42, 8.58, 32.02], [-5.42, 1.49, 32.29], [-6.17, 7.6, 31.73], [-8.85, 4.17, 50.86], [-6.19, 3.26, 51.09], [-6.19, 3.27, 49.01], [-7.12, 5.02, 48.94], [-7.97, 2.38, 48.96], [-8.84, 4.16, 46.81], [-6.19, 3.27, 46.85], [-6.19, 3.27, 44.74], [-7.07, 5.05, 44.74], [-7.96, 2.39, 44.74], [-8.85, 4.16, 42.63], [-6.19, 3.27, 42.63], [-6.19, 3.27, 40.51], [-7.07, 5.05, 40.51], [-7.96, 2.39, 40.51], [-8.85, 4.16, 38.39], [-6.19, 3.27, 38.39], [-6.19, 3.3, 36.26], [-7.51, 4.85, 36.39], [-7.75, 2.0, 36.26], [-0.05, 4.15, 34.34], [-6.2, 3.51, 34.18], [-6.28, 3.29, 32.03], [-7.07, 5.06, 31.39], [-8.08, 2.54, 32.65], [-5.3, 5.94, 50.86], [-2.65, 5.03, 51.09], [-2.65, 5.04, 49.01], [-3.58, 6.79, 48.94], [-4.43, 4.15, 48.96], [-5.3, 5.93, 46.81], [-2.64, 5.04, 46.85], [-2.64, 5.05, 44.74], [-3.53, 6.82, 44.74], [-4.42, 4.16, 44.74], [-5.3, 5.93, 42.63], [-2.64, 5.05, 42.63], [-2.64, 5.05, 40.51], [-3.53, 6.82, 40.51], [-4.42, 4.16, 40.51], [-5.3, 5.93, 38.39], [-2.64, 5.05, 38.39], [-2.68, 5.05, 36.27], [-3.6, 6.85, 35.89], [-4.63, 4.57, 36.45], [-5.16, 5.9, 34.15], [-2.67, 4.68, 34.2], [-2.68, 5.08, 32.13], [-3.46, 6.89, 32.6], [-4.53, 4.27, 32.28], [-3.53, 2.39, 50.86], [-0.88, 1.49, 51.09], [-0.88, 1.5, 49.01], [-1.81, 3.25, 48.94], [-2.66, 0.61, 48.96], [-3.53, 2.39, 46.81], [-0.87, 1.5, 46.85], [-0.87, 1.5, 44.74], [-1.76, 3.27, 44.74], [-2.64, 0.61, 44.74], [-3.53, 2.39, 42.63], [-0.87, 1.5, 42.63], [-0.87, 1.5, 40.51], [-1.76, 3.27, 40.51], [-2.64, 0.61, 40.51], [-3.53, 2.39, 38.39], [-0.87, 1.5, 38.39], [-0.86, 1.46, 36.26], [-1.52, 3.37, 36.41], [-2.46, 0.32, 36.55], [-3.73, 2.43, 33.94], [-1.37, 1.63, 34.15], [-0.87, 1.51, 32.18], [-1.99, 3.23, 31.68], [-2.69, 0.66, 31.52]], "largest_force_eV_per_A": 0.068}, "notes_on_the_results": {"warnings": ["CdZnTe₂'s bare levels, and so the dipole, are those of its partly filled plane, and may be far from a real surface's. So may the line-up, where the crystals hardly bond.", "In the slab of SrZrO₃, the elements' potentials have shifted from the bulk's by amounts that differ by 0.71 eV, and their mean places its edges.", "Alone, the slab of CdZnTe₂ has rearranged, moving an atom of Zn by 1.4 Å. Its bare levels are that slab's, and the work is measured against it."]}, "run_times": ["structure search with the learned potential PET-MAD and D3 (189 atoms): 418 s on 16 vCPUs (Intel Xeon).", "r²SCAN+rVV10 potentials and edges of a bulk crystal in our DFT code, 2 runs (4 to 5 atoms): 4 to 5 s each on 16 vCPUs (AMD EPYC).", "HSE06 band edges of a bulk crystal in our DFT code, 2 runs (4 to 5 atoms): 7 to 8 s each on 16 vCPUs (AMD EPYC).", "r²SCAN+rVV10 relaxation of a slab in our DFT code, 5 runs (64 to 189 atoms): 147 to 1,377 s each on 16 vCPUs (Intel Xeon).", "r²SCAN+rVV10 single point of a slab in our DFT code, 2 runs (189 atoms): 486 to 490 s each on 60 vCPUs (AMD EPYC, Intel Xeon).", "r²SCAN+rVV10 single point of a slab in our DFT code, 3 runs (64 to 125 atoms): 89 to 329 s each on 16 vCPUs (AMD EPYC, Intel Xeon)."]}